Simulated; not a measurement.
{"film": "amorphous In–Ga–Zn oxide (In:Ga:Zn = 2:3:1)", "defect": "one added F", "series": "Added F atoms in amorphous In–Ga–Zn oxide (In:Ga:Zn = 2:3:1), from site to site", "method": "Plane-wave PAW DFT in our DFT code, at the one k-point (¼, ¼, ¼) and at the film's own fixed lattice. r²SCAN found the structures, with the middle of a smooth cutoff at 330 eV in the searches and then at 540 eV. HSE06, DD-PBE0 and HISS are single points at those structures, at 510 eV. DD-PBE0 has 1/ε∞ = 0.282 of exact exchange, by the film's calculated ε∞, and HISS is a double range-separated hybrid. An even number of electrons was relaxed without spin, and then tested for a lower magnetic state in r²SCAN, but not in the hybrids. \"HSE06, relaxed\" is no single point, but has each structure converged again in HSE06. At each charge DFT relaxed starting structures about the site. Where a first round of those gave a form of the wanted sort, with an even number of electrons, a learned potential proposed more. The lowest form of that sort was taken, which needn't be the lowest in the cell. Where hops were searched, it then settled, step by step, into any lower minimum that it reaches with its charge kept, either over less than 0.2 eV or, if that minimum is no hop away, by a way no higher than its lowest hop. The film wasn't annealed about it. Only the ion F⁻ was searched, between the film's atoms or in the place of an O that it pushes out. The first starts lay within about 3.5 Å of the chosen O, and were followed wherever they relaxed to. A hop moves the defect by over 1.5 Å, or changes which anions are bonded to each other. It keeps its charge all the way, and in r²SCAN has a barrier back of at least 0.15 eV. Ways on which the charge leaves for a band weren't aimed at, and don't count. A move of under 2.5 Å counts only if the ion both loses a metal and gains one. Changing places with an O was hardly searched. A hop may only cross the void that it's in, and leaving that can take several times as much, so the lowest doesn't show how mobile it is. A hop's barrier is r²SCAN's highest saddle over the start, with no zero-point energy or correction for images. Where it has several, those within 0.1 eV of that one were tested too, and some lower ones, as where its prefactor is large. Its rate adds the waiting time over any of them that lengthens the wait by a quarter or more in some method. An untested one may still be the slowest. A rate is along that one way, and counts no time in any minimum but the start. A hop's end may fall further. A single hop may be undone, so these aren't the activation energies of diffusion. Climbing-image nudged elastic bands (NEBs) ran towards the likeliest neighbouring minima. A saddle was sought at each hump, and any that converged was relaxed down both sides, until saddles, or NEBs with no hump, joined the two ends, or a few rounds had run. The lowest hops found are given, with each sort of end in turn. Rates are from harmonic transition-state theory with quantum modes and no thermal expansion, times Skodje and Truhlar's tunnelling factor for a parabolic barrier. A prefactor is one saddle's rate divided by exp(−barrier/kT), so it includes the zero-point energy, which the barrier leaves out. Every method's rate has r²SCAN's prefactor, in which any other mode within 15 cm⁻¹ of zero counts as 15. The modes are the whole cell's, at the lower cutoff. Structures and charges are r²SCAN's. A way that was still unjoined after a few rounds of NEBs was dropped, unless those put it under every joined hop, in which case more were run. In, Ga and Zn count as bonded to O, F or N within 2.65, 2.35 and 2.5 Å, and to Cl within 0.35 more. Two anions are bonded within 2.1 Å, or 2.3 with Cl. A metal's count of O leaves out an added O₂. Its bond to O is broken or made if it passes that length by 0.15 Å on both sides.", "film's_making": "The film is modelled by 8 cubic, periodic and stoichiometric cells of 174 atoms, with no surface and no hydrogen of their own. A learned potential cooled each from a melt, at 10 K/ps from 1,900 to 700 K, at no pressure. r²SCAN relaxed the cells to zero pressure, though a cube keeps a shear stress of about 1 GPa, and aged them: it put a vacancy (neutral, and +2) or a proton at each O, or a hydride beside each metal atom, relaxed, undid that and relaxed again, and kept any form that was over 0.04 eV lower with no O–O or metal–metal bond. A wider search can still find lower ones. A sputtered or ALD film isn't made so, and its structure may differ.", "known_errors": "At 14 sites of seven such defects in two compositions, r²SCAN's search was repeated with about twice the starts and paths. Two, of F and Cl in an O's place, found lower starts and hadn't ended. Of the others' 14 lowest barriers, eight stayed within 0.05 eV, and six fell, by 3 to 23%, so a lower hop is often missed. Converged again in cells four times as large, in r²SCAN at the lower cutoff, 13 barriers moved by 0.06 eV (root mean square; 4% of their mean), and one of them by about 20%. Another, which moves 26 atoms, didn't converge there. At the same structures, 94 r²SCAN barriers, none of them O₂'s, differed in VASP by 0.05 eV (root mean square; 4% of their mean), and the oxide ion's by 9%. Against the RPA at the same structures, 131 barriers of F, Cl, N₂ and the oxide ion differed by 8% in r²SCAN, 4% in HSE06, 5% in DD-PBE0 and 14% in HISS (root mean squares, over their mean of 1.3 eV). These defects' prefactors weren't tested, and nor was the harmonic approximation.", "lab_check": "We know of no measured barrier or rate that is surely this defect's, so these values are unchecked.", "cell": {"atoms": "In24 Ga36 Zn12 O102", "side_Å": 13.03, "film's_density_g/cm³": 5.81}, "site": "cell 1, site 82, an O that was chosen at random, apart from its cell's others, though its defect then led to a lower form of the cell", "charges": [{"charge": "−1", "start": {"it_is": "a fluoride ion", "its_anions": [{"atom": "F", "its_metals_(and_how_many_O_each_has)": "Ga at 1.86 Å (3 O), In at 2.19 Å (5 O)", "Bader_charge_e": -0.8}]}, "search": "21 relaxations at neighbouring places, 27 NEBs and 32 saddles, some of which may be the same", "hops": [{"hop": "F moves to another place", "its_move_Å": 3.63, "its_metals": {"kept": "Ga", "lost": "In", "gained": "InZn"}, "saddles_on_the_way": 1, "film's_change": {"furthest_move": "F by 3.63 Å", "move_over_0.5_Å": "1 F, 2 O and 1 Ga", "bonds_broken": "1 Zn–O", "bonds_made": "1 In–O and 1 Ga–O"}, "saddle": {"its_unstable_mode_moves_most": "F", "its_anions": [{"atom": "F", "its_metals_(and_how_many_O_each_has)": "Ga at 1.93 Å (4 O), Ga at 2.00 Å (4 O), Zn at 2.36 Å (5 O)", "Bader_charge_e": -0.8}], "atoms_within_3.5_Å_of_the_moving_F_xyz": "F 0.00 0.00 0.00; Ga 0.87 -1.70 0.24; Ga -1.48 -0.38 -1.29; O -1.43 1.44 -1.17; O -0.86 -2.14 -0.47; Zn -0.76 2.17 0.52; O 1.84 -0.42 1.48; O 1.44 2.38 -0.07; Ga 2.51 1.16 0.79; O 0.01 1.76 2.31; O 2.11 -1.62 -1.18; Ga 0.70 0.18 2.86", "imaginary_wavenumber_cm⁻¹": 124}, "end": {"it_is": "a fluoride ion", "its_anions": [{"atom": "F", "its_metals_(and_how_many_O_each_has)": "Ga at 2.11 Å (4 O), Zn at 2.17 Å (4 O), In at 2.38 Å (6 O)", "Bader_charge_e": -0.82}]}, "end_over_the_start_eV": {"r²SCAN": 0.65, "HSE06": 0.72, "DD-PBE0": 0.75, "HISS": 0.86, "HSE06, relaxed": 0.73}, "barrier_eV": {"r²SCAN": 1.45, "HSE06": 1.51, "DD-PBE0": 1.54, "HISS": 1.69, "HSE06, relaxed": 1.52}, "barrier's_range_across_methods": {"eV": 0.24, "percent_of_their_mean": 15}, "zero-point_change_eV": -0.02, "rates": {"100 °C": {"prefactor_THz": 2.2, "log10_of_the_rate_per_second": {"r²SCAN": -7.2, "HSE06": -8.1, "DD-PBE0": -8.5, "HISS": -10.4, "HSE06, relaxed": -8.2}, "range_in_decades": 3.2}, "250 °C": {"prefactor_THz": 1.9, "log10_of_the_rate_per_second": {"r²SCAN": -1.7, "HSE06": -2.3, "DD-PBE0": -2.6, "HISS": -4.0, "HSE06, relaxed": -2.4}, "range_in_decades": 2.3}, "400 °C": {"prefactor_THz": 1.8, "log10_of_the_rate_per_second": {"r²SCAN": 1.4, "HSE06": 0.9, "DD-PBE0": 0.7, "HISS": -0.4, "HSE06, relaxed": 0.9}, "range_in_decades": 1.8}}}, {"hop": "F moves to another place", "its_move_Å": 3.15, "its_metals": {"kept": "In", "lost": "Ga", "gained": "Ga2"}, "saddles_on_the_way": 3, "film's_change": {"furthest_move": "F by 3.15 Å", "move_over_0.5_Å": "1 F, 4 O and 2 Ga", "bonds_broken": "1 In–O and 1 Zn–O", "bonds_made": "1 In–O and 2 Ga–O"}, "saddle": {"its_unstable_mode_moves_most": "F", "its_anions": [{"atom": "F", "its_metals_(and_how_many_O_each_has)": "Ga at 1.96 Å (4 O), In at 2.13 Å (5 O)", "Bader_charge_e": -0.8}], "atoms_within_3.5_Å_of_the_moving_F_xyz": "F 0.00 0.00 0.00; Ga 0.82 -1.04 1.45; In -0.75 -0.02 -1.99; O -0.79 -1.93 1.15; O -0.53 2.02 -1.25; O 1.04 0.74 2.12; O 1.56 0.28 -2.10; O 2.30 -1.52 0.42; Ga 1.34 1.98 -1.44; O -0.39 -2.11 -1.96; Ga -0.54 1.33 2.77; Ga 2.74 -0.86 -1.35; Ga -1.28 3.03 0.09; O -1.54 2.52 1.84; O 2.57 2.36 -0.08; In -0.87 -3.37 -0.34", "imaginary_wavenumber_cm⁻¹": 78}, "end": {"it_is": "a fluoride ion", "its_anions": [{"atom": "F", "its_metals_(and_how_many_O_each_has)": "Ga at 1.96 Å (4 O), Ga at 2.12 Å (4 O), In at 2.26 Å (5 O)", "Bader_charge_e": -0.81}]}, "end_over_the_start_eV": {"r²SCAN": 1.24, "HSE06": 1.37, "DD-PBE0": 1.4, "HISS": 1.59, "HSE06, relaxed": 1.36}, "barrier_eV": {"r²SCAN": 1.54, "HSE06": 1.52, "DD-PBE0": 1.52, "HSE06, relaxed": 1.52}, "barrier's_range_across_methods": {"eV": 0.03, "percent_of_their_mean": 2}, "zero-point_change_eV": 0.01, "other_saddles_that_slow_it": [{"over_r²SCAN's_highest_eV": {"r²SCAN": -0.04, "HSE06": 0.06, "DD-PBE0": 0.08, "HISS": 0.18}, "imaginary_wavenumber_cm⁻¹": 82, "zero-point_change_eV": -0.02, "prefactor_THz": {"100 °C": 8.4, "250 °C": 7.7, "400 °C": 7.4}}], "rates": {"100 °C": {"prefactor_THz": 2.0, "log10_of_the_rate_per_second": {"r²SCAN": -8.6, "HSE06": -8.6, "DD-PBE0": -8.8, "HISS": -10.4, "HSE06, relaxed": -8.6}, "range_in_decades": 1.9}, "250 °C": {"prefactor_THz": 2.1, "log10_of_the_rate_per_second": {"r²SCAN": -2.6, "HSE06": -2.6, "DD-PBE0": -2.7, "HISS": -3.8, "HSE06, relaxed": -2.6}, "range_in_decades": 1.2}, "400 °C": {"prefactor_THz": 2.2, "log10_of_the_rate_per_second": {"r²SCAN": 0.7, "HSE06": 0.7, "DD-PBE0": 0.6, "HISS": -0.1, "HSE06, relaxed": 0.7}, "range_in_decades": 0.9}}, "notes": ["Its rates count the other saddle given too, while the barrier and the prefactor beside them are those of r²SCAN's highest alone. A height over it is from single points at both saddles, as the search left them, with spin tested only at a narrow gap. Relaxed HSE06 takes HSE06's."]}], "barriers_of_the_other_hops_that_were_found,_in_r²SCAN_at_the_lower_cutoff_eV": [1.93, 1.96, 1.96, 1.98, 2.23]}], "note_on_the_runs": "A run of rough relaxations has up to four, with the time of all and the steps of the longest.", "run_times": ["rough r²SCAN relaxations of a search, in our DFT code, 18 runs (175 atoms): 106 to 1,117 s each on 4 vCPUs (AMD EPYC, AMD EPYC 9755, Intel Xeon).", "rough r²SCAN bands, with their saddles and descents, in our DFT code, 52 runs (175 atoms): 281 to 8,416 s each on 4 vCPUs (AMD EPYC, AMD EPYC 9755, Intel Xeon).", "r²SCAN saddle search and single point, in our DFT code, 2 runs (175 atoms): 312 to 320 s each on 8 vCPUs (AMD EPYC).", "single points in HSE06, DD-PBE0, HISS, with the search for lower states, in our DFT code, 4 runs (175 atoms): 40 to 43 s each on one H100.", "HSE06 saddle search and single point, in our DFT code, 2 runs (175 atoms): 34 to 56 s each on one H100.", "r²SCAN relaxation and single point, in our DFT code, 2 runs (175 atoms): 392 to 535 s each on 8 vCPUs (Intel Xeon).", "HSE06 relaxation and single point, in our DFT code, 2 runs (175 atoms): 24 to 25 s each on one H100.", "the whole cell's rough r²SCAN force constants, by finite differences, in our DFT code, 4 runs (175 atoms): 219 to 242 s each on one H100.", "single points in r²SCAN, HSE06, DD-PBE0, HISS, with the search for lower states, in our DFT code, 2 runs (175 atoms): 42 to 43 s each on one H100."]}